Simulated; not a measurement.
{"formula": "Ti7As4", "space_group": "C2/m", "property": "orbital make-up of the electronic states", "method": {"name": "r²SCAN, with Löwdin's projections of the states", "program": "our DFT code", "known_error": "In our tests on 61 crystals, our DFT code and VASP agreed within 0.05 eV on a centre and 1 point on a share nine times in ten, but another choice of orbitals often changes a share by 10 to 60% of itself, and typically moves a centre by 0.1 eV, or by 0.3 for an early metal's d and 0.7 for a metal's p."}, "notes": ["Our DFT code projects the states on free atoms' orbitals, made orthogonal by Löwdin's method, and our own script averages over energy, so counts and shares are approximate.", "A shell's centre is the mean energy of the middle 80% of its filled states, over all its element's atoms, and its marks are the means around their 10% and 90% points. Its count includes its share of the bonds, so a formally empty shell has one too.", "Energies are from the Fermi level, and states are counted down to −17 eV. A shell may have gaps between its marks, so its centre is a mean and needn't be a level. Weight in a distant band can pull a mark far out, and the centre too.", "Densities of states are of both spins, and are converged to about 5%, except beside narrow peaks and in dips. Those at the Fermi level are averaged over about 0.1 eV, so beside a steep edge they take in its tail.", "The rest of the states lies in shells that aren't named, such as most elements' outer s, or in no orbital, as between the atoms. Most metals' empty p shells aren't projected on, so their neighbours' counts and shares take in part of that weight."], "caution": "The crystal's structure or ground state is in some doubt; see the notes after the results.", "values": {"filled_shells": {"Ti 3d": {"electrons_per_atom": 3.0, "centre_eV": -1.64, "lower_mark_eV": -5.2, "upper_mark_eV": -0.3}, "As 4s": {"electrons_per_atom": 1.5, "centre_eV": -11.9, "lower_mark_eV": -12.6, "upper_mark_eV": -10.0}, "As 4p": {"electrons_per_atom": 3.9, "centre_eV": -4.03, "lower_mark_eV": -5.7, "upper_mark_eV": -2.4}}, "states_at_the_fermi_level_per_eV_per_atom": 0.64, "mean_states_per_eV_per_atom_in_ranges_from_the_fermi_level": {"−1.5 to 0 eV": 0.94, "−0.3 to 0 eV": 0.79, "0 to 0.3 eV": 0.63, "0 to 1.5 eV": 0.68}, "shares_at_the_fermi_level_percent": {"Ti 3d": 91, "As 4p": 3, "the rest": 6}, "states_at_the_fermi_level_per_eV_per_atom_of_its_element": {"Ti 3d": 0.92, "As 4s": 0.006, "As 4p": 0.059}}, "structure": {"cell": {"a": 15.097, "b": 3.497, "c": 13.923, "beta": 104.61}, "sites": [["Ti", "2a", 0, 0, 0], ["Ti", "2d", 0, 0.5, 0.5], ["Ti", "4i", 0.0027, 0, 0.6594], ["Ti", "4i", 0.182, 0, 0.5426], ["Ti", "4i", 0.1968, 0, 0.3058], ["Ti", "4i", 0.2073, 0, 0.7942], ["Ti", "4i", 0.3379, 0, 0.0338], ["Ti", "4i", 0.4283, 0, 0.8288], ["As", "4i", 0.0614, 0, 0.8476], ["As", "4i", 0.1775, 0, 0.1078], ["As", "4i", 0.3698, 0, 0.3421], ["As", "4i", 0.3724, 0, 0.604]], "relaxed_in": "r²SCAN", "starting_structure": "a guess, made by putting other elements into another crystal's structure, and relaxing or resizing it with learned potentials"}, "ground_state": {"method": "r²SCAN", "program": "our DFT code", "energy_above_hull_meV_per_atom": 6, "magnetic_order": "antiferromagnetic", "kind_of_order_is_decided_in_this_method": false}, "notes_on_the_results": {"notes": ["Within 1.5 eV of the Fermi level the density of states, per eV and atom and averaged over about 0.1 eV, is highest (1.19) at the upper end of that range. Within 1.5 eV of the Fermi level it is lowest (0.22) at the lower end of that range.", "The remaining notes are on the crystal's structure and ground state.", "The magnetic order is undecided, since the lowest states are too close to rank with confidence. DFT often gives a metal weak moments that the real one lacks, so this one's may not be real."]}, "run_times": {"this_property": ["Our DFT code, r²SCAN single point with density of states (44 atoms, 90 k-points, 475-point k-mesh for the density of states, spin-polarised): 13 min on 16 vCPUs (AMD EPYC)."]}}